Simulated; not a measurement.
{"formula": "RbSr2AtO6", "space_group": "R-3", "property": "effective masses", "method": {"name": "r²SCAN without spin–orbit coupling or phonons, as the bare bands' conductivity masses, averaged over each edge's carriers at 300 K", "program": "The DFT code and BoltzTraP2 26.3.1"}, "notes": ["A carrier's mass is the harmonic mean over directions.", "The distance to the next band is the least at one k-point, among the states within 0.1 eV of the edge.", "Spin–orbit coupling on its heavy atoms can change the masses markedly.", "Coordinates of k are in the reciprocal axes of the conventional cell.", "The remaining notes are on the crystal's structure and ground state.", "Nearly all the compounds of At from which the hull is built are copies of like elements' compounds, so a missing competing phase is likelier than usual.", "Spin–orbit coupling, left out unless a result names it, is strong in At. In our r²SCAN tests it raised four astatides' formation energies by 0.2 eV per At atom, lowered KAtF₄'s by as much, and narrowed the astatides' gaps by up to 0.9 eV.", "The gap in r²SCAN is typically 20 to 30% too narrow, by our tests."], "caution": "Some of these results are doubtful; see the notes after them.", "structure": {"cell": {"a": 6.41, "c": 14.934}, "sites": [["Rb", "3a", 0, 0, 0], ["Sr", "6c", 0, 0, 0.2751], ["At", "3b", 0, 0, 0.5], ["O", "18f", 0.0041, 0.2519, 0.4201]], "relaxed_in": "r²SCAN", "starting_structure": "a guess, made by putting other elements into another crystal's structure, with its cell estimated from like compounds, by learned potentials and a fit to DFT's volumes"}, "values": {"electron_mass_mₑ": 0.82, "electron_masses_by_direction_mₑ": {"in the ab plane": 0.86, "along c": 0.76}, "electron_density_of_states_mass_mₑ": 0.78, "effective_density_of_conduction_states_at_300_K_per_cm3": 1.7e+19, "conduction_bottom_at": "Γ", "distance_to_the_next_conduction_band_eV": 3.38, "hole_mass_mₑ": 4.9, "hole_masses_by_direction_mₑ": {"in the ab plane": 4.7, "along c": 5.4}, "hole_density_of_states_mass_mₑ": 9.1, "effective_density_of_valence_states_at_300_K_per_cm3": 6.9e+20, "valence_top_at": "zone-boundary point k = (0.5, 0, 0.5)", "distance_to_the_next_valence_band_eV": 0.03}, "ground_state": {"method": "r²SCAN", "program": "dft", "energy_above_hull_meV_per_atom": 21, "magnetic_order": "none"}, "notes_on_the_results": {"on_the_method": {"known_error": "We have no test on bands as narrow as its holes', whose masses depend strongly on the functional, and whose real carriers often hop as small polarons, while in our tests the electrons' masses of 12 semiconductors were 8% off HSE06's."}}, "run_times": {"this_property": ["r²SCAN single point with band energies, 2 runs (10 atoms, 4×4×4 k-mesh): 9 s (bands at 67 k-points) and 15 s (bands at 60 k-points) on 4 vCPUs.", "r²SCAN single point with band energies, 3 runs (10 atoms, 4×4×4 k-mesh): from 11 s (bands at 294 k-points) to 21 s (bands at 320 k-points) on 16 vCPUs (Intel Xeon), summing to 46 s.", "BoltzTraP2, band interpolation and Boltzmann transport (10 atoms, 4 bands, 381 irreducible k-points): 6 s on 4 vCPUs (AMD EPYC).", "Together these used 14 vCPU-minutes."]}}